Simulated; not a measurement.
{"formula": "Mg3Mn2Ga7", "space_group": "C2/c", "property": "altermagnetism and spin splitting", "method": {"name": "r²SCAN", "program": "dft", "known_error": "Its classing of a given order agreed with a second analysis for all 137 antiferromagnets in our tests, so it is as sure as the calculated order and structure."}, "notes": ["These values belong to the calculated collinear order, which may well not be the real one, and another order would have others.", "The remaining notes are on the crystal's structure and ground state.", "A non-collinear magnetic order, of which none was calculated, may be lower.", "r²SCAN can give a metal moments that are too large, or that the real one lacks, and can choose the wrong order."], "caution": "Some of these results are doubtful; see the notes after them.", "structure": {"cell": {"a": 9.219, "b": 9.715, "c": 9.427, "beta": 93.22}, "sites": [["Mg", "4e", 0, 0.1412, 0.25], ["Mg", "8f", 0.1854, 0.449, 0.3056], ["Mn", "8f", 0.2421, 0.2678, 0.8664], ["Ga", "4e", 0, 0.7792, 0.25], ["Ga", "8f", 0.0509, 0.3761, 0.0146], ["Ga", "8f", 0.1196, 0.0576, 0.9721], ["Ga", "8f", 0.2266, 0.325, 0.6052]], "relaxed_in": "r²SCAN", "starting_structure": "a guess, made by putting other elements into another crystal's structure, and relaxing or resizing it with learned potentials"}, "values": {"is_altermagnet": false, "largest_spin_moment_within_a_sphere_μB": 2.92, "best_other_order_less_best_altermagnet_meV_per_magnetic_atom": -3.3}, "ground_state": {"method": "r²SCAN", "program": "dft", "energy_above_hull_meV_per_atom": 70, "magnetic_order": "antiferromagnetic"}, "notes_on_the_results": {"notes": ["In the calculated order, spins are opposed in all of the Mn–Mn pairs at 2.54 Å. The real crystal's pattern can be another.", "It isn't an altermagnet, since an inversion takes one spin's atoms to the other's, which makes the two spins' bands the same at every k-point. Of the orders that were searched, the best altermagnet lies within 4 meV per Mn of it, which is too close to rank. That compares the best order of each sort on the structure and k-points of the search's rougher runs, and so leaves out what each gains by relaxing."]}}